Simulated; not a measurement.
{"material": "P-1 Ca₂V₂O₇(101) on C2/c Ta₂O₅(111)", "family": "junctions of semiconductors and insulators", "design": {"substrate": "Ta2O5", "film": "Ca2V2O7", "fit": 1}, "method": "One abrupt interface between two stoichiometric slabs in vacuum, at 0 K, with the film strained to the substrate. Indices are on the axes of each space group's standard setting. Each crystal was relaxed beforehand in r²SCAN+rVV10 in VASP. The learned potential PET-MAD ranked its faces and endings, and with D3 chose the arrangement, and but for magnetic metals and some other magnets set the film's thinning and inner displacements and each slab's far face, which DFT holds as they are. r²SCAN+rVV10 in our DFT code (PAW, 480 eV, dipole correction) relaxed up to 6 Å on each side of the interface, and the same atoms of each slab alone, for up to three pairs of endings. The values are those of the pair with the highest work of separation less the cost of its two cuts, which is the potential's less what the bare slabs gain in DFT. Band edges are those of the unstrained bulk crystals in HSE06, plus any spin–orbit shift from r²SCAN in VASP, lined up by the atoms' potentials in each slab's middle, and followed to the interface along any field there.", "check_against_measurements": {"summary": "The valence offsets were compared with published measurements on 103 pairs, whatever face was measured, and the conduction offsets on 40, many of them derived from measured gaps. They were 0.91 and 0.93 eV off (root mean square). Half of the valence offsets were within 0.38 eV, but 19 missed by over 1 eV, and the worst by 3.9 eV. Sorted afterwards, those with a face that is said to be made neutral by a partly filled plane, or with a warning of a field, did no better than predicting no change, and those with a gap of over 6 eV were about 1.2 eV off. The work and the dipole are unchecked. About a fifth of the library was added after this comparison: most of its magnets, ordered alloys and semimetals, every crystal of over 24 atoms, and those with Pr, Nd or a noble gas.", "properties": {"valence offset": {"bar": "missed, with a mean error in a change of 0.92 eV, against a bar of 0.35 and 1.76 for predicting no change", "least_change_taken_as_resolved": "0.95 eV"}, "conduction offset": {"bar": "missed, with a mean error in a change of 0.70 eV, against a bar of 0.35 and 1.42 for predicting no change", "least_change_taken_as_resolved": "0.95 eV"}}}, "known_limit": "Our DFT code often warns that a k-mesh, which is shifted off Γ, lacks the crystal's symmetry. For 107 bulk crystals with that warning, the HSE06 gaps were within 0.1 eV of VASP's. Its effect on the slabs is untested.", "warnings": ["This is the B form of Ta₂O₅, which is made under pressure, and not the form of usual films.", "Nothing tests how far the two crystals would react in time, or whether this interface could be grown. Other faces, endings or oxygen contents can give very different values."], "substrate": {"formula": "Ta2O5", "space_group": "C2/c", "lattice_lengths_A": [12.798, 4.838, 5.511], "face": "(111)", "cells_in_the_ending": 1, "outer_planes_before_relaxing": "O₂, Ta₂O₂ at 0.8 Å, O₂ at 1.3 Å, Ta₂O₂ at 1.9 Å", "on_the_relaxed_bare_face": "each element's outermost atom lies at a depth of 0.0 Å for O and 0.8 Å for Ta", "hse06_gap_eV": 4.69, "r2scan_rvv10_gap_without_spin_orbit_coupling_eV": 3.68, "spin_orbit_coupling_included": true, "bare_ionisation_energy_eV": 8.27, "bare_electron_affinity_eV": 3.59}, "film": {"formula": "Ca2V2O7", "space_group": "P-1", "lattice_lengths_A": [6.649, 6.915, 6.995], "face": "(101)", "cells_in_the_ending": 1, "outer_planes_before_relaxing": "CaO, V at 0.8 Å, O₂ at 1.3 Å, O₂ at 2.0 Å", "on_the_relaxed_bare_face": "each element's outermost atom lies at a depth of 0.0 Å for O, 0.7 Å for Ca and 1.2 Å for V", "note": "The lattice lengths are the unstrained crystal's, and the bare levels the strained film's.", "hse06_gap_eV": 4.51, "r2scan_rvv10_gap_without_spin_orbit_coupling_eV": 3.19, "spin_orbit_coupling_included": false, "bare_ionisation_energy_eV": 7.51, "bare_electron_affinity_eV": 3.0}, "fit": "1 cell of Ca₂V₂O₇(101) on 1 of Ta₂O₅(111), with [010] along [1-10], in 50.1 Å² and 172 atoms; the film is strained by +1.7% and −1.3% in the plane and −0.2% along its normal", "values": {"valence_offset_eV": -0.32, "conduction_offset_eV": -0.5, "work_of_separation_J_per_m2": 1.12, "shortest_distance_across_A": 2.1, "interface_dipole_eV": -1.09, "alignment": "staggered (type II), with the lower conduction edge in Ca₂V₂O₇ and the higher valence edge in Ta₂O₅"}, "standard_errors": {}, "definitions": {"valence_offset_eV": "The film's valence edge less the substrate's.", "conduction_offset_eV": "The film's conduction edge less the substrate's.", "work_of_separation_J_per_m2": "The energy to part the interface into two relaxed slabs, with the film still strained.", "shortest_distance_across_A": "The shortest distance between an atom of the substrate and one of the film.", "interface_dipole_eV": "How far joining raises the film's levels against the substrate's, from where a common vacuum level puts them."}, "search": ["the learned potential PET-MAD, with D3's dispersion, relaxed 32 placings, and has a work of separation of 1.12 J/m² for this one", "Ta₂O₅ ends, before relaxing and in one cell of its face, in O₂, Ta₂O₂ at 0.8 Å, O₂ at 1.3 Å, Ta₂O₂ at 1.9 Å", "Ca₂V₂O₇ ends, before relaxing and in one cell of its face, in CaO, V at 0.8 Å, O₂ at 1.3 Å, O₂ at 2.0 Å"], "other_endings": [], "bonding": "shortest distance across 2.10 Å (O–Ta, the film's atom first); contacts within 1.17 times their covalent radii and 0.7 Å of both atoms' shortest: O–Ta 4.0 per nm² at 2.10–2.20 Å, V–O 2.0 per nm² at 2.29 Å, Ca–O 4.0 per nm² at 2.33–2.34 Å", "structure": {"cell_A": [[6.841, 0.0, 0.0], [-0.434, 7.32, 0.0], [0.0, 0.0, 57.6]], "symbols": "O O O Ta O Ta O O Ta O Ta O O O O O O Ta O Ta O O Ta O Ta O O O O O O Ta O Ta O O Ta O Ta O O O O O O Ta O Ta O O Ta O Ta O O O O O O Ta O Ta O O Ta O Ta O O O O O O Ta O Ta O O Ta O Ta O O O O Ca V O O O O O Ca O V V O Ca O O O O O O V Ca Ca V O O O O O O Ca O V V O Ca O O O O O O V Ca Ca V O O O O O O Ca O V V O Ca O O O O O O V Ca Ca V O O O O O O Ca O V V O Ca O O O O O V Ca O", "substrate_atoms": 84, "positions_from_the_learned_potential_A": [[-0.03, 6.26, 6.89], [2.84, 6.93, 7.03], [1.91, 4.12, 7.51], [0.03, 4.46, 7.7], [4.9, 4.38, 7.67], [0.15, 0.58, 7.85], [-0.09, 2.36, 7.32], [3.64, 2.03, 8.34], [3.43, 3.82, 8.68], [5.51, 0.1, 8.79], [3.55, 0.09, 8.68], [1.54, 0.64, 9.07], [0.15, 4.94, 9.42], [2.74, 5.66, 9.59], [1.96, 3.2, 10.24], [4.52, 3.85, 10.38], [3.56, 0.96, 10.85], [1.61, 1.49, 11.11], [6.51, 1.55, 11.08], [1.42, 5.09, 11.09], [1.0, 6.84, 11.44], [4.97, 6.3, 11.66], [5.09, 0.75, 12.08], [-0.04, 4.29, 12.05], [4.9, 4.38, 12.1], [2.85, 4.94, 12.4], [1.89, 2.04, 12.81], [4.46, 2.63, 12.94], [3.68, 0.18, 13.57], [6.25, 0.76, 13.7], [4.85, 5.19, 14.12], [2.82, 5.73, 14.38], [0.91, 5.82, 14.4], [3.06, 2.04, 14.41], [2.72, 3.8, 14.84], [-0.15, 3.23, 14.98], [6.36, 4.99, 15.4], [1.66, 1.21, 15.42], [6.59, 1.3, 15.43], [4.56, 1.84, 15.7], [3.17, 6.27, 16.11], [5.74, 6.85, 16.24], [4.96, 4.4, 16.87], [0.68, 4.99, 17.0], [6.56, 2.09, 17.42], [4.53, 2.63, 17.68], [2.62, 2.73, 17.7], [4.33, 6.26, 17.71], [4.43, 0.71, 18.14], [1.56, 0.13, 18.28], [1.23, 1.89, 18.7], [2.94, 5.43, 18.72], [1.03, 5.53, 18.73], [5.84, 6.07, 19.0], [4.88, 3.17, 19.41], [0.61, 3.76, 19.54], [6.67, 1.3, 20.17], [2.4, 1.89, 20.3], [1.0, 6.32, 20.72], [5.82, 6.86, 21.0], [3.9, 6.94, 21.03], [6.04, 3.17, 21.05], [5.72, 4.94, 21.44], [2.82, 4.39, 21.64], [2.5, 6.16, 22.04], [4.62, 2.37, 22.03], [2.69, 2.42, 22.02], [0.71, 2.95, 22.29], [6.55, 0.1, 22.72], [2.28, 0.71, 22.85], [1.04, 5.58, 23.51], [3.61, 6.23, 23.7], [2.75, 3.33, 24.03], [0.81, 3.82, 24.37], [5.68, 3.87, 24.22], [0.78, 0.03, 24.38], [0.62, 1.86, 24.84], [4.19, 1.41, 25.19], [4.28, 3.32, 25.24], [5.74, 6.81, 25.41], [3.71, 6.77, 25.47], [1.79, 7.05, 25.63], [0.97, 4.14, 26.1], [3.76, 4.91, 26.14], [-0.17, 4.36, 50.71], [4.57, 4.26, 49.89], [0.98, 4.6, 49.52], [2.4, 3.64, 49.66], [1.29, 6.19, 49.25], [4.53, 5.99, 48.55], [4.87, 2.46, 48.52], [0.13, 4.21, 47.92], [2.74, 2.25, 47.68], [0.49, 1.46, 47.65], [6.19, 2.68, 47.47], [3.8, 6.03, 47.05], [3.16, 0.03, 46.91], [0.41, 6.55, 46.99], [2.98, 4.52, 46.69], [5.08, 6.27, 45.93], [5.62, 2.78, 45.9], [2.58, 2.37, 45.38], [0.87, 5.09, 45.2], [0.6, 0.58, 44.9], [2.19, 4.12, 44.84], [5.11, 0.92, 44.62], [5.67, 4.58, 44.26], [1.75, 1.39, 44.04], [3.36, 4.91, 43.99], [3.07, 0.41, 43.71], [1.36, 3.14, 43.5], [5.2, 2.65, 42.96], [5.29, 6.54, 42.88], [0.97, 1.01, 42.22], [3.13, 6.25, 41.99], [0.84, 5.54, 41.94], [-0.25, 6.84, 41.79], [4.59, 2.69, 41.37], [3.5, 3.98, 41.21], [1.22, 3.27, 41.17], [3.81, 1.19, 40.94], [5.89, 2.98, 40.27], [5.99, 6.87, 40.2], [2.99, 6.38, 39.66], [1.71, 1.8, 39.45], [0.99, 4.61, 39.16], [3.03, 0.81, 39.11], [5.52, 4.94, 38.89], [6.51, 1.28, 38.54], [2.16, 5.41, 38.31], [4.21, 1.62, 38.26], [3.49, 4.43, 37.98], [1.77, 7.17, 37.77], [5.61, 6.67, 37.23], [6.14, 3.24, 37.16], [1.39, 5.04, 36.49], [3.98, 2.95, 36.26], [1.69, 2.24, 36.22], [0.6, 3.54, 36.06], [5.01, 6.71, 35.64], [4.35, 0.68, 35.48], [1.63, 7.3, 35.44], [4.22, 5.21, 35.21], [6.31, 7.0, 34.54], [-0.0, 3.58, 34.47], [3.84, 3.08, 33.93], [2.12, 5.82, 33.72], [1.84, 1.31, 33.44], [3.44, 4.84, 33.39], [6.37, 1.64, 33.16], [0.04, 5.34, 32.91], [3.01, 2.1, 32.58], [4.6, 5.66, 32.53], [4.32, 1.11, 32.23], [2.63, 3.88, 32.04], [6.37, 3.45, 31.6], [-0.23, 7.22, 31.46], [2.21, 1.78, 30.78], [4.46, 6.93, 30.5], [2.17, 6.35, 30.22], [1.43, 0.28, 30.3], [5.85, 3.47, 30.01], [4.73, 4.71, 29.76], [2.45, 4.05, 29.74], [4.99, 1.9, 29.61], [0.34, 3.66, 29.02], [0.65, 0.49, 28.85], [4.33, 0.11, 27.59], [2.83, 2.48, 27.91], [4.32, 1.75, 27.96], [0.72, 2.1, 27.18], [5.32, 2.76, 26.98]], "relaxed_positions_A": [[-0.03, 6.26, 6.89], [2.84, 6.93, 7.03], [1.91, 4.12, 7.51], [0.03, 4.46, 7.7], [4.9, 4.38, 7.67], [0.15, 0.58, 7.85], [-0.09, 2.36, 7.32], [3.64, 2.03, 8.34], [3.43, 3.82, 8.68], [5.51, 0.1, 8.79], [3.55, 0.09, 8.68], [1.54, 0.64, 9.07], [0.15, 4.94, 9.42], [2.74, 5.66, 9.59], [1.96, 3.2, 10.24], [4.52, 3.85, 10.38], [3.56, 0.96, 10.85], [1.61, 1.49, 11.11], [6.51, 1.55, 11.08], [1.42, 5.09, 11.09], [1.0, 6.84, 11.44], [4.97, 6.3, 11.66], [5.09, 0.75, 12.08], [-0.04, 4.29, 12.05], [4.9, 4.38, 12.1], [2.85, 4.94, 12.4], [1.89, 2.04, 12.81], [4.46, 2.63, 12.94], [3.68, 0.18, 13.57], [6.25, 0.76, 13.7], [4.85, 5.19, 14.12], [2.82, 5.73, 14.38], [0.91, 5.82, 14.4], [3.06, 2.04, 14.41], [2.72, 3.8, 14.84], [-0.15, 3.23, 14.98], [6.36, 4.99, 15.4], [1.66, 1.21, 15.42], [6.59, 1.3, 15.43], [4.56, 1.84, 15.7], [3.17, 6.27, 16.11], [5.74, 6.85, 16.24], [4.96, 4.4, 16.87], [0.68, 4.99, 17.0], [6.56, 2.09, 17.42], [4.53, 2.63, 17.68], [2.62, 2.73, 17.7], [4.33, 6.26, 17.71], [4.43, 0.71, 18.14], [1.56, 0.13, 18.28], [1.23, 1.89, 18.7], [2.94, 5.43, 18.72], [1.03, 5.53, 18.73], [5.84, 6.07, 19.0], [4.88, 3.17, 19.41], [0.61, 3.76, 19.54], [6.67, 1.3, 20.17], [2.4, 1.89, 20.3], [1.0, 6.32, 20.72], [5.8, 6.85, 20.98], [3.89, 6.95, 21.03], [6.04, 3.17, 21.03], [5.71, 4.93, 21.44], [2.82, 4.4, 21.67], [2.48, 6.16, 22.05], [4.63, 2.35, 22.04], [2.7, 2.42, 22.02], [0.71, 2.95, 22.28], [6.53, 0.09, 22.71], [2.28, 0.71, 22.86], [1.02, 5.57, 23.49], [3.57, 6.25, 23.74], [2.76, 3.31, 24.03], [0.78, 3.79, 24.33], [5.64, 3.87, 24.24], [0.75, 0.01, 24.37], [0.61, 1.85, 24.81], [4.07, 1.45, 25.5], [4.24, 3.38, 25.28], [5.69, 6.85, 25.4], [3.66, 6.77, 25.52], [1.74, 7.0, 25.64], [1.01, 4.14, 26.04], [3.75, 4.94, 26.21], [-0.16, 4.35, 50.57], [4.59, 4.25, 49.76], [0.99, 4.59, 49.38], [2.41, 3.63, 49.53], [1.31, 6.19, 49.12], [4.55, 5.98, 48.41], [4.89, 2.46, 48.39], [0.15, 4.2, 47.79], [2.75, 2.24, 47.54], [0.51, 1.46, 47.51], [6.21, 2.67, 47.34], [3.81, 6.03, 46.91], [3.17, 0.02, 46.77], [0.43, 6.54, 46.85], [2.99, 4.51, 46.55], [5.1, 6.26, 45.79], [5.63, 2.77, 45.76], [2.59, 2.37, 45.25], [0.89, 5.09, 45.07], [0.62, 0.58, 44.76], [2.2, 4.11, 44.7], [5.12, 0.91, 44.48], [5.68, 4.57, 44.13], [1.76, 1.38, 43.9], [3.37, 4.91, 43.86], [3.09, 0.4, 43.57], [1.37, 3.14, 43.36], [5.21, 2.64, 42.82], [5.31, 6.53, 42.75], [0.99, 1.01, 42.08], [3.15, 6.24, 41.85], [0.86, 5.53, 41.81], [-0.23, 6.83, 41.65], [4.61, 2.68, 41.23], [3.52, 3.97, 41.08], [1.23, 3.27, 41.03], [3.82, 1.18, 40.8], [5.91, 2.97, 40.14], [6.0, 6.87, 40.06], [3.0, 6.37, 39.52], [1.72, 1.79, 39.31], [1.0, 4.6, 39.03], [3.05, 0.81, 38.98], [5.54, 4.93, 38.76], [6.53, 1.27, 38.4], [2.18, 5.4, 38.18], [4.22, 1.61, 38.13], [3.5, 4.42, 37.85], [1.79, 7.16, 37.63], [5.63, 6.66, 37.1], [6.16, 3.23, 37.02], [1.4, 5.03, 36.35], [3.99, 2.94, 36.13], [1.71, 2.24, 36.08], [0.62, 3.53, 35.92], [5.02, 6.7, 35.51], [4.37, 0.68, 35.35], [1.65, 7.29, 35.3], [4.24, 5.2, 35.08], [6.32, 7.0, 34.41], [0.01, 3.57, 34.33], [3.85, 3.07, 33.79], [2.13, 5.81, 33.58], [1.85, 1.3, 33.3], [3.46, 4.83, 33.25], [6.39, 1.64, 33.03], [0.07, 5.32, 32.74], [3.02, 2.1, 32.44], [4.61, 5.65, 32.39], [4.34, 1.11, 32.09], [2.63, 3.87, 31.91], [6.35, 3.41, 31.47], [-0.24, 7.23, 31.34], [2.22, 1.78, 30.64], [4.47, 6.96, 30.32], [2.17, 6.33, 30.16], [1.44, 0.27, 30.19], [5.86, 3.47, 29.87], [4.76, 4.73, 29.65], [2.49, 4.07, 29.62], [5.01, 1.92, 29.42], [0.39, 3.66, 28.93], [0.66, 0.46, 28.73], [4.32, 0.02, 27.63], [2.87, 2.51, 27.79], [4.34, 1.72, 27.76], [0.75, 2.1, 27.13], [5.4, 2.85, 26.94]], "largest_force_eV_per_A": 0.065}, "run_times": ["structure search with the learned potential PET-MAD and D3 (172 atoms): 497 s on 16 vCPUs (AMD EPYC).", "r²SCAN+rVV10 potentials and edges of a bulk crystal in our DFT code, 2 runs (14 to 22 atoms): 8 to 9 s each on 16 vCPUs (AMD EPYC, Intel Xeon).", "HSE06 band edges of a bulk crystal in our DFT code (14 atoms): 10 s on 16 vCPUs (AMD EPYC).", "HSE06 band edges of a bulk crystal in our DFT code (22 atoms): 12 s on 60 vCPUs (AMD EPYC).", "r²SCAN+rVV10 relaxation of a slab in our DFT code, 3 runs (84 to 172 atoms): 87 to 839 s each on 16 vCPUs (AMD EPYC, Intel Xeon).", "r²SCAN+rVV10 single point of a slab in our DFT code, 3 runs (84 to 172 atoms): 65 to 244 s each on 16 vCPUs (AMD EPYC)."]}